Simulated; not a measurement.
{"formula": "BaLaSn2", "space_group": "Cmcm", "property": "plasma frequency and Fermi velocity", "method": {"name": "r²SCAN", "program": "The DFT code and BoltzTraP2 26.3.1", "known_error": "In our tests on 28 metals, its plasma frequencies missed the measured ones by 13% in the median and were mostly too high, most of all in the magnets Fe and FeSn, at 1.7 and 2.6 times the measured."}, "notes": ["BoltzTraP2 interpolated the bands from 2061 irreducible k-points. The sums over the Fermi surface are at 300 K, without spin–orbit coupling, averaged over magnetic domains. The plasma frequency is Drude's, unscreened. All electrons are taken to have one mean free path λ, which isn't calculated. Correlations that make electrons heavier are left out.", "These are the figures of the magnetic order that is given, and can change much with that order."], "caution": "The crystal's structure or ground state is in some doubt; see the notes after the results.", "structure": {"cell": {"a": 4.938, "b": 15.973, "c": 7.344}, "sites": [["Ba", "4c", 0, 0.2255, 0.25], ["La", "4c", 0, 0.9593, 0.25], ["Sn", "8f", 0, 0.4102, 0.5499]], "relaxed_in": "r²SCAN", "starting_structure": "a guess, made by putting other elements into another crystal's structure, and relaxing or resizing it with learned potentials"}, "values": {"plasma_frequency_eV": 1.69, "rms_fermi_velocity_1e5_m_per_s": 2.93, "resistivity_times_mean_free_path_1e-16_ohm_m2": 55.6, "lowest_plasma_frequency_eV": 1.43, "highest_plasma_frequency_eV": 1.86, "resistivity_times_mean_free_path_along_best_axis_1e-16_ohm_m2": 48.0, "resistivity_times_mean_free_path_along_worst_axis_1e-16_ohm_m2": 75.2}, "ground_state": {"method": "r²SCAN", "program": "dft", "energy_above_hull_meV_per_atom": 33, "magnetic_order": "antiferromagnetic"}, "notes_on_the_results": {"notes": ["The plasma frequency is 1.86 eV along c, 1.76 along b and 1.43 along a, with a root mean square of 1.69. On their own k-mesh, these sums have 0.46 states per eV and atom at the Fermi level.", "The resistivity times λ is 48.0 × 10⁻¹⁶ Ω m² along c, 50.6 along b and 75.2 along a, with a harmonic mean of 55.6.", "The remaining notes are on the crystal's structure and ground state.", "Only some starts reach its moments, and DFT often gives such a metal moments that the real one lacks, so this one's may not be real."]}, "run_times": {"this_property": ["r²SCAN single point with band energies, 11 runs (16 atoms, 210 k-points, spin-polarised): from 66 s (bands at 48 k-points) to 3.8 min (bands at 735 k-points) on 16 vCPUs, summing to 30 min.", "BoltzTraP2, band interpolation and Boltzmann transport, 5 runs (16 atoms, 20 bands): from 4 s (48 irreducible k-points) to 23 s (2,061 irreducible k-points) on 4 vCPUs (AMD EPYC), summing to 43 s.", "Together these used 8.0 vCPU-hours."]}}